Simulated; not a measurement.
{"capacitor": "A film of polar (Pca2₁) ZrO₂ (001), 8 cation planes thick, at the polar bulk's lattice, between Mo-ended MoN(0001) electrodes", "model": "It's a periodic stack at 0 K, which starts as one domain with abrupt, coherent interfaces, though the search may move their outermost anions. One slab of the electrode joins the film's top to the next image's bottom, which shorts the capacitor. The cell's area is 26.7 Å², each plane has 2 of the film's cations, and the electrodes are strained onto it. Unless a change is named, the film starts stoichiometric, with each face ending in half of a plane of O, one for each outermost cation. Polarisation is counted from the cubic fluorite's, with every O kept between its two planes of cations.", "method": "Plane-wave PAW DFT in VASP 6.6.1 at 520 eV, with 6 irreducible k-points, Gaussian smearing of 0.15 eV and no spin. For each face the learned potential PET-MAD proposed structures, from a basin-hopping search of the registry and the outermost atoms' places, at one orientation of the electrode. Where it found several low ones, they were ranked by three DFT steps each, in a film of 6 cation planes whose middle was held as in the bulk. The whole stack's atoms and its third cell vector were then relaxed in r²SCAN+rVV10, with PET-MAD proposing the steps. Every other method is a single point on that structure. A barrier is the distance from the Fermi level to the film's band edge, extrapolated to its outermost cations along the straight line of the electrostatic potential at its middle's atoms, whose slope is the field. In a polar (001) fluorite that line is fitted with a tail from each face, which falls to 31% a plane, so its field is the one that the middle would have without the faces' distortions. r²SCAN+rVV10's edges are those of a crystal that repeats the film's middle, on a Γ-centred mesh and without spin–orbit coupling. Each other method's edges are those, moved by its difference from r²SCAN+rVV10 in the bulk. r²SCAN+rVV10, PBEsol, LDA and RPBE, whose gaps are too small, are each self-consistent in the whole stack, as is TASK, whose gap is wider. The values with HSE06's edges keep r²SCAN+rVV10's potential and Fermi level in the stack. Here HSE06 is also self-consistent in the whole stack, electrode included, on a coarser mesh of 2 irreducible k-points. Its difference from r²SCAN+rVV10 on that mesh is added to r²SCAN+rVV10's values on the usual one. A hybrid isn't reliable in metals, so neither HSE06 value is a reference for the other. As a second code, Quantum ESPRESSO 7.5 repeats PBEsol on the same structure and k-points, with PseudoDojo's norm-conserving pseudopotentials at 84 Ry.", "known_errors": "These ideal interfaces miss our marks against measured ones, which are rough, oxidised and full of defects. Our 52 barriers with HSE06's edges are a mean of 0.6 eV (28%) off, counting three that we couldn't calculate as wholly wrong, and their changes between electrodes 0.47 eV (94%), with 71% of signs right. In GaN the Fermi level always came out too near the valence band, by up to 1.2 eV. In our own tests, HSE06 in the whole stack differed from its edges alone by a mean of 0.15 eV, and by up to 0.7 (25%). An electrode twice as thick moved two stacks' barriers by up to 0.07 eV (3%), and Quantum ESPRESSO matched VASP's PBEsol barriers to a mean of 0.01 eV (under 1%). Faces of nearly the same energy can have very different barriers, and the search can miss a lower one. Between HfO₂, Hf₀.₅Zr₀.₅O₂ and ZrO₂ on one electrode, beyond the usual shift between those films, 30% of the barriers differed by over 0.25 eV (14% of their mean), and the worst by 2.5 eV, which can reverse the change on switching. So such a difference may come from the face that was found, and not from the film or electrode.", "numerical_checks": "The relaxation took 7 DFT points, and left a largest force of 0.013 eV/Å. With the faces' tails fitted, r²SCAN+rVV10's voltage across the film, as the top's barrier less the bottom's, is 0.92 V, where a plain line gives 0.71. A single point with spin ended with moments of up to 0.28 µB, on Mo, and an energy 0.011 eV a cell lower. A finer k-mesh moves PBEsol's barriers by up to 0.018 eV (0.5% of its gap), and the voltage across the film from 0.882 to 0.875 V (by 1%). Spin moves r²SCAN+rVV10's barriers by up to 0.055 eV (1.3% of its gap), and the voltage across the film from 0.920 to 0.871 V (by 5%).", "doubts": ["The electrode is strained by up to 7.6%."], "the_film's_bulk": {"lattice": "stress-free", "atoms_in_its_cell": 12, "that_cell's_r²SCAN+rVV10_edges_A": [5.269, 5.059, 5.081], "angles_deg": [90.0, 90.0, 90.0], "gaps_eV": {"r²SCAN+rVV10": 4.39, "PBEsol": 3.83, "LDA": 3.79, "RPBE": 3.93, "TASK": 5.1, "HSE06": 5.53}, "the_polar_phase's_r²SCAN+rVV10_polarisation_across_the_film_uC_per_cm2": 54.3, "its_PBEsol_optical_permittivity": 5.43}, "the_electrodes": {"crystal": "NiAs-type MoN", "face": "Mo-ended MoN(0001)", "r²SCAN+rVV10_bulk_a_b_c_A": [2.852, 2.852, 5.681], "principal_strains_to_fit_the_film_percent": [2.4, -7.6], "atomic_planes": 9, "atoms_in_its_first_plane": {"Mo": 4}}, "outcome_polarised_upwards": "It stays polar, with 117% of the bulk's polarisation across its middle.", "barriers_at_the_bottom_and_top_eV": {"HSE06's edges on r²SCAN+rVV10's line-up": {"for_electrons": [1.53, 2.45], "for_holes": [4.02, 3.1]}, "r²SCAN+rVV10": {"for_electrons": [1.12, 2.04], "for_holes": [3.29, 2.37]}, "PBEsol": {"for_electrons": [0.88, 1.76], "for_holes": [2.96, 2.08]}, "LDA": {"for_electrons": [0.84, 1.72], "for_holes": [2.97, 2.09]}, "RPBE": {"for_electrons": [0.94, 1.84], "for_holes": [3.0, 2.11]}, "TASK": {"for_electrons": [1.41, 2.38], "for_holes": [3.71, 2.73]}, "HSE06 in the whole stack": {"for_electrons": [1.49, 2.46], "for_holes": [4.05, 3.09]}, "PBEsol in Quantum ESPRESSO": {"for_electrons": [0.88, 1.76], "for_holes": [2.97, 2.09]}}, "upward_field_in_the_film_MV_per_cm": {"r²SCAN+rVV10": 5.2, "PBEsol": 5.0, "LDA": 5.0, "RPBE": 5.0, "TASK": 5.5, "HSE06 in the whole stack": 5.4, "PBEsol in Quantum ESPRESSO": 5.0}, "barriers_on_the_coarser_mesh_eV": {"r²SCAN+rVV10": {"for_electrons": [1.22, 1.96], "for_holes": [3.19, 2.45]}, "HSE06": {"for_electrons": [1.59, 2.38], "for_holes": [3.95, 3.17]}}, "run_times": ["search for an interface's structure with the learned potential PET-MAD, 2 runs (60 atoms): 288 to 448 s each on 32 vCPUs (AMD EPYC).", "first relaxation of a capacitor with the learned potential PET-MAD, 8 runs (72 to 84 atoms): 11 to 18 s each on 8 vCPUs (AMD EPYC, Intel Xeon).", "PBEsol single points of a capacitor, and of a crystal that repeats its film's middle, in Quantum ESPRESSO (84 atoms): 1,886 s on 32 vCPUs (AMD EPYC)."]}